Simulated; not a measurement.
{"property": "cleavage", "host": "GaN", "host_structure": "wurtzite", "plane": "(1 0 -1 4)", "series": ["The cleavage of wurtzite GaN", "The cleavage of wurtzite crystals on (1 0 -1 4)"], "definition": "The work of separation is the energy to part the crystal at a cut, per unit area, and so is the sum of the two new faces' energies. The rigid one moves the two sides apart with no atom relaxed, and the traction is its slope with the opening. The cut is the one with the lowest relaxed work that was found in the plane's own cell, and the lowest work also counts any wider cell that was searched. Griffith's toughness is the stress intensity at which a sharp mode-I crack on this plane releases the lowest work, by anisotropic elasticity in plane strain. It is given as a range over the directions of the crack's front. It leaves out lattice trapping and plastic flow, so a ductile metal's real toughness is far higher. The z axis is the plane's normal, so a slab's upper face is (1 0 -1 4).", "method": "r²SCAN in VASP 6.6.1 (a patched build), on 64 atoms that are 18.8 Å thick, in a cell of 3.19 × 12.20 Å, with about 12.5 Å of vacuum once they're apart. The learned potential PET-MAD ranked 21 cuts of the plane's own cell, and searched the lowest for other forms, in 210 relaxations from shakes and bursts of heat. No wider cell was searched. r²SCAN then relaxed the starts that are listed, and every value and structure here is DFT's. No atom was added or removed, and a reconstruction of a longer period would be missed. Forms in which N or O pairs as in a molecule were left out, where there was any other. Proposed forms in which a layer peels off were left out, since in a metastable crystal they begin another phase. So were clean faces on which the search's heat or hard shakes had put an atom on another element's site, or sunk one metal below another, which takes diffusion. The slab's middle, with 16 of its atoms, was held as in the crystal. The rest was relaxed on 12 k-points, and the energy is on 36 k-points, with Gaussian smearing of 0.1 eV and, where its faces differ, a dipole correction. A relaxation had that only if the slab has a gap and its two vacuum levels differ by over 1 eV. The closed cell has the same points in the plane, and its cut was opened by lengthening its third vector, with fewer points along that as it opens. All values are from plane waves to 600 eV and the PAW datasets Ga_h and N_GW_new. Stresses were corrected for the basis's Pulay stress. Moments, parallel on each face, were tried on the atoms that lose bonds, in the rigid cut and in any low slab with a gap under 0.6 eV. A magnetic state is given if it's over 4 meV lower, so where moments are just setting in, a traction can be too high by a few per cent of the peak. PBEsol and r²SCAN+rVV10 repeated the key energies, and the traction at r²SCAN's peak, as single points on its structures, strained to their own lattices, but for r²SCAN+rVV10, which is on r²SCAN's. HSE06 repeated the relaxed work on the unstrained structures and 6 k-points, with r²SCAN's change to the finer mesh added. The other functionals had the starting moments of r²SCAN's magnetic states, and tried no others. Bader's charges are from critic2. Neighbours are listed out to 2.38 Å, or to 1.22 times the nearest one's distance if that is more, and gaps are those on the k-mesh. There is no spin–orbit coupling, zero-point motion or temperature.", "known_errors": "On the cases calculated so far, the main method missed its check against published measurements, most of them taken from abstracts or at second hand: Griffith's toughness was off by 31% (0.18 MPa√m) at the median of 37 measured planes of brittle crystals, and too low in 25, and the order was right in 92% of the pairs whose measurements differ by over 30%. The plane of lowest toughness was one that is seen to cleave most readily in 36 of 47 crystals. In a sample of planes, a finer k-mesh or a thicker slab moved the work by under 1%, but by 3% where a face reconstructs deeply. Single points in a second code, our DFT code, on the same structures gave most works within 2%, and all within about 4%. With dispersion a slab still attracts its images: twice the vacuum raised such functionals' works by up to 0.013 J/m², which is 3% of a layered crystal's. A harder search of the wider cells was then added wherever a wider form competes, except in metallic elements, but such a plane may have a still lower one. The traction is that of the cut of the lowest rigid work, and on the learned potential another cut's peak is over 10% lower in 4% of planes.", "doubts": ["Some of these results are doubtful; see the notes after them."], "rigid_work_of_separation_J_per_m2": {"r2SCAN": 6.58, "PBEsol": 6.37, "r2SCAN+rVV10": 7.02}, "relaxed_work_of_separation_J_per_m2": {"r2SCAN": 4.89, "PBEsol": 4.69, "r2SCAN+rVV10": 5.34, "HSE06": 4.76}, "agreement_on_the_lowest_work": "The methods span 0.65 J/m², or 13% of their mean size.", "peak_traction_GPa": {"r2SCAN": 45.7, "PBEsol": 43.9, "r2SCAN+rVV10": 46.9}, "agreement_on_the_traction": "The methods span 3 GPa, or 7% of their mean size.", "opening_at_the_peak_r2SCAN_ang": 0.6, "Griffith_toughness_r2SCAN_MPa_sqrt_m": [1.22, 1.24], "stiffness_along_the_normal_r2SCAN_GPa": 363, "cut": {"bonds_broken_in_the_cell": "3 Ga–N of 1.95 Å, 3 Ga–N of 1.96 Å", "outermost_atoms": "1 Ga on both faces", "gap_between_its_atomic_planes_ang": 0.39, "bonds_broken_per_nm2": 15.4, "rigid_work_per_broken_bond_r2SCAN_eV": 2.66}, "perfect_crystal_r2SCAN": {"space_group": "P6_3mc (186)", "conventional_cell_to_which_the_indices_refer": {"a_ang": 3.187, "c_ang": 5.192, "gamma": 120.0}, "gap_eV": 2.31, "atoms": [{"element": "Ga", "neighbours_ang": "4 N at 1.950", "bader_charge_e": 1.63}, {"element": "N", "neighbours_ang": "4 Ga at 1.950", "bader_charge_e": -1.63}]}, "rigid_opening_r2SCAN": {"columns": ["opening_ang", "energy_J_per_m2", "traction_GPa", "gap_eV", "largest_moment_muB"], "rows": ["0 | 0.0 | 0.02 | 2.31 | –", "0.15 | 0.2 | 24.1 | 2.2 | –", "0.3 | 0.674 | 37.7 | 1.95 | –", "0.45 | 1.291 | 44.0 | 1.54 | –", "0.6 | 1.968 | 45.7 | 1.08 | –", "0.8 | 2.864 | 43.6 | 0.52 | –", "1.05 | 3.87 | 37.0 | 0.0 | –", "1.4 | 4.934 | 24.0 | 0.0 | 0.29", "1.9 | 5.781 | 11.5 | 0.0 | 0.48", "2.6 | 6.279 | 4.08 | 0.0 | 0.56", "3.6 | 6.489 | 1.1 | 0.0 | 0.6", "apart | 6.584 | – | 0.0 | 0.6"]}, "starts_on_the_coarser_mesh_r2SCAN": [{"start": "the rigid cut", "cut": {"bonds_broken_in_the_cell": "2 Ga–N of 1.95 Å, 4 Ga–N of 1.96 Å", "outermost_atoms": "1 Ga on the upper face and 1 N on the lower", "gap_between_its_atomic_planes_ang": 0.2}, "work_J_per_m2": 5.63}, {"start": "the rigid cut", "work_J_per_m2": 5.6}, {"start": "the rigid cut", "cut": {"bonds_broken_in_the_cell": "3 Ga–N of 1.95 Å, 3 Ga–N of 1.96 Å", "outermost_atoms": "1 N on both faces", "gap_between_its_atomic_planes_ang": 0.39}, "work_J_per_m2": 5.6}, {"start": "the potential's lowest", "work_J_per_m2": 4.89, "ended": "as the one given"}, {"start": "the potential's lowest", "cut": {"bonds_broken_in_the_cell": "3 Ga–N of 1.95 Å, 3 Ga–N of 1.96 Å", "outermost_atoms": "1 N on both faces", "gap_between_its_atomic_planes_ang": 0.39}, "work_J_per_m2": 4.96}, {"start": "a trial of moments", "cut": {"bonds_broken_in_the_cell": "2 Ga–N of 1.95 Å, 4 Ga–N of 1.96 Å", "outermost_atoms": "1 Ga on the upper face and 1 N on the lower", "gap_between_its_atomic_planes_ang": 0.2}, "work_J_per_m2": 5.59}, {"start": "a trial of moments", "work_J_per_m2": 5.56}, {"start": "a trial of moments", "cut": {"bonds_broken_in_the_cell": "3 Ga–N of 1.95 Å, 3 Ga–N of 1.96 Å", "outermost_atoms": "1 N on both faces", "gap_between_its_atomic_planes_ang": 0.39}, "work_J_per_m2": 5.56}, {"start": "a trial of moments", "work_J_per_m2": 4.89}, {"start": "a trial of moments", "cut": {"bonds_broken_in_the_cell": "3 Ga–N of 1.95 Å, 3 Ga–N of 1.96 Å", "outermost_atoms": "1 N on both faces", "gap_between_its_atomic_planes_ang": 0.39}, "work_J_per_m2": 4.95}, {"start": "a shake of the best", "work_J_per_m2": 4.89}], "relaxed_slab_r2SCAN": {"slab_gap_eV": 0.0, "work_function_eV": {"upper_face": 3.87, "lower_face": 4.58}, "outermost_atoms_of_the_upper_face": [{"element": "N", "depth_ang": 0.0, "moved_outwards_ang": 0.03, "moved_sideways_ang": 0.04, "neighbours_ang": "2 Ga at 1.810, 1 Ga at 1.965", "bader_charge_e": -1.54}, {"element": "Ga", "depth_ang": 0.09, "moved_outwards_ang": -0.26, "moved_sideways_ang": 0.22, "neighbours_ang": "2 N at 1.810, 1 N at 1.957", "bader_charge_e": 1.55}, {"element": "N", "depth_ang": 0.38, "moved_outwards_ang": 0.04, "moved_sideways_ang": 0.01, "neighbours_ang": "2 Ga at 1.885, 1 Ga at 1.915", "bader_charge_e": -1.53}, {"element": "Ga", "depth_ang": 0.49, "moved_outwards_ang": 0.13, "moved_sideways_ang": 1.85, "neighbours_ang": "1 N at 1.846, 2 N at 1.885", "bader_charge_e": 1.53}, {"element": "N", "depth_ang": 1.11, "moved_outwards_ang": 0.09, "moved_sideways_ang": 0.06, "neighbours_ang": "2 Ga at 1.877, 1 Ga at 1.957, 1 Ga at 2.152", "bader_charge_e": -1.59}], "outermost_atoms_of_the_lower_face": [{"element": "N", "depth_ang": 0.0, "moved_outwards_ang": 0.34, "moved_sideways_ang": 1.74, "neighbours_ang": "2 Ga at 1.861, 1 Ga at 1.901", "bader_charge_e": -1.48}, {"element": "Ga", "depth_ang": 0.38, "moved_outwards_ang": -0.24, "moved_sideways_ang": 0.35, "neighbours_ang": "2 N at 1.861, 1 N at 1.917", "bader_charge_e": 1.52}, {"element": "N", "depth_ang": 0.72, "moved_outwards_ang": 0.02, "moved_sideways_ang": 0.02, "neighbours_ang": "2 Ga at 1.847, 1 Ga at 1.931", "bader_charge_e": -1.53}, {"element": "Ga", "depth_ang": 1.11, "moved_outwards_ang": -0.18, "moved_sideways_ang": 0.24, "neighbours_ang": "2 N at 1.847, 1 N at 1.926", "bader_charge_e": 1.54}, {"element": "Ga", "depth_ang": 1.34, "moved_outwards_ang": -0.02, "moved_sideways_ang": 0.09, "neighbours_ang": "1 N at 1.820, 1 N at 1.901, 1 N at 1.989", "bader_charge_e": 1.4}], "structure": {"cell_ang": [[3.187, 0.0, 0.0], [0.0, 12.201, 0.0], [0.0, 0.0, 30.9]], "atoms_ang": ["Ga -3.188 -4.085 6.489", "N -1.594 -3.201 6.111", "N -4.781 -7.787 6.826", "Ga 0.000 3.565 7.216", "Ga -1.594 -1.849 7.447", "N -1.594 -0.036 7.611", "N -3.188 -5.268 7.996", "Ga 1.593 5.822 8.148", "Ga 0.000 0.512 8.507", "N 0.000 2.455 8.790", "N -1.594 -2.774 9.208", "Ga 3.187 8.322 9.422", "Ga 1.593 3.023 9.768", "N 1.593 4.988 9.956", "N 0.000 -0.266 10.370", "Ga 4.781 10.854 10.557", "Ga 3.187 5.535 10.936", "N 3.187 7.477 11.160", "N 1.593 2.226 11.546", "Ga 6.374 13.312 11.721", "Ga 4.781 8.057 12.129", "N 4.781 9.988 12.328", "N 3.187 4.723 12.718", "Ga 7.968 15.818 12.901", "Ga 6.374 10.552 13.297", "N 6.374 12.490 13.501", "N 4.781 7.222 13.892", "Ga 9.562 18.318 14.080", "Ga 7.968 13.050 14.472", "N 7.968 14.988 14.675", "N 6.374 9.720 15.067", "Ga 11.155 20.816 15.255", "Ga 9.562 15.548 15.647", "N 9.562 17.486 15.850", "N 7.968 12.218 16.241", "Ga 12.749 23.314 16.430", "Ga 11.155 18.046 16.821", "N 11.155 19.984 17.025", "N 9.562 14.716 17.416", "Ga 14.343 25.812 17.604", "Ga 12.749 20.540 18.001", "N 12.749 22.481 18.184", "N 11.155 17.210 18.621", "Ga 15.936 28.313 18.771", "Ga 14.343 23.019 19.163", "N 14.343 24.978 19.360", "N 12.749 19.709 19.764", "Ga 17.530 30.832 20.000", "Ga 15.936 25.500 20.306", "N 15.936 27.449 20.588", "N 14.343 22.231 20.907", "Ga 19.124 33.299 21.152", "Ga 17.530 28.123 21.465", "N 17.530 29.994 21.784", "N 15.936 24.670 22.095", "Ga 20.718 35.739 22.357", "Ga 19.124 30.681 22.807", "N 19.124 32.509 22.862", "N 17.530 27.142 23.381", "Ga 22.311 38.371 23.183", "Ga 22.311 33.964 23.999", "N 20.718 34.964 24.109", "N 19.124 29.667 24.490", "Ga 23.905 41.016 24.396"]}}, "notes_on_the_results": {"doubts": ["From either of two starts, a single point for PBEsol's value kept under half the moments of the state that it repeats, so it may be another magnetic state's.", "Even in the plane's own cell, the clean faces are a reconstruction that the search found, and which may need heat to form. Relaxed as they were cut, their work without spin is 0.71 J/m², or 14%, higher.", "The cut's two faces differ, and charge or a field can pass between them through so thin a slab. The work may then depend on its thickness. The rigid cut has no gap, as is usual for a polar cut, whose work may be much lower with a stepped cut in a larger cell than was searched."]}, "run_times": ["r²SCAN relaxation of the crystal, in VASP (4 atoms): 266 s on 16 vCPUs (AMD EPYC).", "a search of cuts and their faces on the learned potential PET-MAD, 2 runs (64 atoms): 1,052 to 1,482 s each on 16 vCPUs (AMD EPYC).", "r²SCAN relaxation of a slab, in VASP, 13 runs (64 atoms): 2,869 to 19,320 s each on 32 vCPUs (AMD EPYC, Intel Xeon).", "r²SCAN trial of moments, in VASP, 2 runs (64 atoms): 7,036 to 7,236 s each on 32 vCPUs (AMD EPYC).", "r²SCAN relaxation of a slab, from a shake, in VASP (64 atoms): 6,012 s on 32 vCPUs (AMD EPYC).", "r²SCAN single point of a slab, in VASP, 6 runs (64 atoms): 1,900 to 9,978 s each on 32 vCPUs (AMD EPYC).", "r²SCAN single point of the closed cell, in VASP, 2 runs (64 atoms): 394 to 2,636 s each on 32 vCPUs (AMD EPYC).", "r²SCAN single point of a partly opened cut, in VASP, 10 runs (64 atoms): 2,499 to 21,615 s each on 32 vCPUs (AMD EPYC, Intel Xeon).", "PBEsol relaxation of the crystal, in VASP (4 atoms): 34 s on 16 vCPUs (AMD EPYC).", "PBEsol single point of the closed cell, in VASP (64 atoms): 1,774 s on 32 vCPUs (AMD EPYC).", "PBEsol single point of a slab, in VASP, 3 runs (64 atoms): 1,800 to 6,556 s each on 32 vCPUs (Intel Xeon).", "PBEsol single point of a partly opened cut, in VASP (64 atoms): 1,411 s on 32 vCPUs (AMD EPYC).", "r²SCAN+rVV10 single point of the closed cell, in VASP (64 atoms): 2,078 s on 32 vCPUs (Intel Xeon).", "r²SCAN+rVV10 single point of a slab, in VASP, 2 runs (64 atoms): 3,631 to 10,886 s each on 32 vCPUs (AMD EPYC, Intel Xeon).", "r²SCAN+rVV10 single point of a partly opened cut, in VASP (64 atoms): 3,039 s on 32 vCPUs (Intel Xeon).", "HSE06 single point of the closed cell, in VASP (64 atoms): 9,865 s on 32 vCPUs (AMD EPYC).", "HSE06 single point of a slab, in VASP (64 atoms): 27,302 s on 32 vCPUs (Intel Xeon).", "r²SCAN phonons and stiffness of the unstrained crystal, in VASP (32 atoms): 2,977 s on 32 vCPUs (AMD EPYC)."]}